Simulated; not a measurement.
{"property": "local vibrational modes of a defect", "host": "α-Al₂O₃", "formula": "Al2O3", "defect": "C on a site of O paired with C on a site of O", "symbol": "C_O–C_O", "charge": "+2", "space_group_of_the_host": "R-3c", "series": ["Local modes of C on a site of O paired with another defect, in α-Al₂O₃", "Local modes of C_O–C_O in α-Al₂O₃, by charge", "Local modes of C_O–C_O(+2) across hosts"], "method": "Every value is calculated by DFT, and not measured, in the plane-wave PAW program VASP 6.6.1, and is in the meta-GGA r²SCAN unless it's under another method's name. The cell has 80 sites, on the lattice of r²SCAN in our DFT code, with one mean-value k-point, a cutoff of 500 eV and the PAW files Al, C_GW_new and O_GW_new. Its charge has a uniform background, and its forces no correction for that. Each run began with a rough one in PBEsol, from neutral atoms, whose mismatch in charge can set off a BRMIX warning there. The form and spin that it starts from were the lowest at this charge in HSE06, in a search of many sites, shapes and spins in our DFT code, on an earlier build, in which this charge is stable for some Fermi levels. That leaves out states whose carrier spreads into the host's bands. Such a search misses a lower form in about 4% of cases. r²SCAN relaxed that start, and moved each light atom (C#2 and C#1) by ±0.02 Å along three axes. The other force constants began as the perfect supercell's in r²SCAN, with guessed springs for new bonds. Those that a local mode needs were then calculated, by further moves along it, until at least 95% of it lay along calculated moves. That analysis is by our own code. To compare methods, the screened hybrid HSE06 and the GGAs PBEsol and RPBE were each set to relax the defect in that cell, and to move it there along the highest of those modes, up to three (only the highest of a degenerate set), allowing for a small change in their shape. All keep that one lattice. Each method's own would change its values. There is no dispersion term, spin–orbit coupling, temperature or zero-point expansion of the lattice.", "lab_check": "For modes of heavier atoms, r²SCAN passed a check against 45 measured lines in semiconductors, with none in an oxide. It found no mode for one. Its harmonic values of the rest were 2.0% off on average and 9% at worst, and its changes between defects in one host were 8% off, with the right sign in 269 of the 270 that were over 3%. HSE06 was about 2% off, and PBEsol and RPBE 3 to 4% too low. Over both H and heavier atoms, 45 isotope shifts were 4.6% off. Most of the measured lines were read in abstracts, reviews and tables, and no mode in a gap of the host's bands was among them.", "known_error": "In 95 defects in oxides, nitrides and other crystals with wide gaps, a cell of about twice this size changed local modes by 0.5% on average and 2.6% at most, but for one that relaxed otherwise. A 2×2×2 k-mesh changed those of about 120 defects by 0.2% on average and 3% at most. Harder PAW files at 950 eV changed 115 defects' modes by 0.5% on average and 7% at most. Moving every atom changed three defects' by at most 0.2%. A mode near a band's edge can count as local in one cell and not in another, and one can be missed if it's weakly localised, above all in a gap, or if it lies mostly on a displaced neighbour. Under 1,000 cm⁻¹ HSE06's values, which come from its forces, are now and then rough. ", "definitions": "A local mode here lies outside the perfect crystal's phonon bands (over 1% above their top, or in a gap and 2.5% clear of them), and has at least 30% of its kinetic energy on the light atoms and their neighbours. The defect's other atoms may have modes of their own, which are given apart, and only where they were calculated and lie over 2% above the bands. The point group is that of the atoms within about 3 Å of the defect, to 0.05 Å. Modes that it makes degenerate are given as one, at their mean, since the cell's shape and its k-points can split them, and can lower the point group too. Wavenumbers are harmonic unless they're called anharmonic, and are for each element's commonest isotope. Whether a mode shows in infrared absorption or Raman scattering isn't calculated. A light atom's force constants and own wavenumbers are with every other atom held, along its three principal axes, and aren't lines of a spectrum. Its quartiles are those of the wavenumbers among which its kinetic energy along that axis is shared once all atoms move. Inside the host's bands these are rough, since they rest mostly on the perfect crystal's force constants, and are no sharp lines. A small v is a vacancy.", "structure_in_r²SCAN": {"shape": "One C lies 0.39 Å from a 4-fold site of O, with 1 C at 1.25 Å and 4 Al at 2.00 to 2.34 Å. One C lies between the sites, with 1 C at 1.25 Å, 5 Al at 2.06 to 2.54 Å and 4 O at 2.37 to 2.63 Å. A 4-fold site of O is empty, 2.37 Å from the C and 1.19 Å from the C. Those two atoms are 1.25 Å apart.", "point_group": "C1", "atoms_Å": {"C#1": "0.000 0.000 0.000", "C#2": "-0.526 -0.547 -0.996", "Al#3": "-1.591 0.008 1.215", "Al#4": "1.169 -1.609 -0.513", "Al#5": "1.011 1.442 -1.192", "Al#6": "-1.489 0.179 -2.807"}, "largest_force_left_eV/Å": 0.01}, "electrons_in_r²SCAN": {"net_spin_μB": 0, "least_gap_within_one_spin_at_the_k_point_eV": 3.96, "energies_of_other_net_spins_above_it_unrelaxed_eV": {"2 μB": 3.6}}, "top_of_the_host's_phonon_bands_in_r²SCAN": "877 cm⁻¹, from the force constants of a perfect cell of 190 sites. Those lack the long-range field of the longest longitudinal optical waves, which may lie higher, or in a gap. Without that field a gap among the optical bands can also close, and a mode in it then isn't listed.", "local_modes": [{"r²SCAN_wavenumber_cm⁻¹": 1858, "degeneracy": 1, "lies": "112% above the host's phonon bands", "motion": "It mainly stretches C#1–C#2.", "shares_of_its_kinetic_energy": {"C#2": 0.5, "C#1": 0.5}, "moves_for_a_longest_of_1": {"C#1": "0.40 0.44 0.79", "C#2": "-0.41 -0.42 -0.81"}, "changes_of_bonds_with_those_moves": {"C#1–C#2": 1.99, "C#2–Al#4": 0.32, "C#2–Al#6": -0.72, "C#1–Al#3": -0.16, "C#1–Al#4": 0.32}, "direction_of_C#2's_move": "36° from the c axis", "isotopes_in_r²SCAN": [{"change": "¹³C in place of ¹²C at C#2 and C#1", "wavenumber_cm⁻¹": 1785, "shift_cm⁻¹": -73.1}], "by_method_cm⁻¹": {"r²SCAN": 1858, "HSE06": 1921, "PBEsol": 1800, "RPBE": 1795}, "methods'_range_as_%_of_their_mean": 6.8}], "light_atoms_in_r²SCAN": [{"atom": "C#2", "neighbours_Å": {"C#1": 1.252, "Al#4": 2.058, "Al#6": 2.176}, "principal_axes": [{"axis": "-0.42 -0.41 -0.81", "force_constant_eV/Å²": 78.5, "own_wavenumber_cm⁻¹": 1333, "quartiles_cm⁻¹": [160, 1860, 1860]}, {"axis": "-0.77 0.64 0.08", "force_constant_eV/Å²": 11.8, "own_wavenumber_cm⁻¹": 516, "quartiles_cm⁻¹": [420, 490, 600]}, {"axis": "-0.49 -0.65 0.58", "force_constant_eV/Å²": 5.88, "own_wavenumber_cm⁻¹": 365, "quartiles_cm⁻¹": [280, 340, 390]}]}, {"atom": "C#1", "neighbours_Å": {"C#2": 1.252, "Al#3": 2.002, "Al#4": 2.054, "Al#5": 2.126}, "principal_axes": [{"axis": "-0.39 -0.45 -0.81", "force_constant_eV/Å²": 77.2, "own_wavenumber_cm⁻¹": 1323, "quartiles_cm⁻¹": [160, 740, 1860]}, {"axis": "-0.85 -0.18 0.50", "force_constant_eV/Å²": 19.9, "own_wavenumber_cm⁻¹": 671, "quartiles_cm⁻¹": [590, 700, 770]}, {"axis": "0.37 -0.88 0.31", "force_constant_eV/Å²": 12.5, "own_wavenumber_cm⁻¹": 532, "quartiles_cm⁻¹": [460, 510, 610]}]}], "bonds_by_method_Å": {"C#1–C#2": {"r²SCAN": 1.252, "HSE06": 1.246, "PBEsol": 1.264, "RPBE": 1.266}}, "host_crystal": {"primitive_cell_Å": ["-4.7596 0.0000 0.0000", "2.3798 -4.1219 0.0000", "-2.3798 1.3740 4.3321"], "supercell_matrices": {"80 sites": [[-2, -2, 0], [-2, 0, 0], [0, 0, -2]]}}, "run_times": ["r²SCAN relaxation, force constants and local modes, in VASP, in the small cell (80 atoms): 1,052 s on 16 vCPUs (AMD EPYC).", "HSE06 relaxation and displacements, in VASP, in the small cell (80 atoms): 940 s on 16 vCPUs (Intel Xeon).", "PBEsol relaxation and displacements, in VASP, in the small cell (80 atoms): 200 s on 16 vCPUs (AMD EPYC).", "RPBE relaxation and displacements, in VASP, in the small cell (80 atoms): 251 s on 16 vCPUs (AMD EPYC).", "r²SCAN single point at another spin, in VASP, in the small cell (80 atoms): 174 s on 16 vCPUs (AMD EPYC)."]}